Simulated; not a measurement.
{"material": "P-4m2 CdZnTe₂(100) [zincblende (110)] on R-3 CaPdF₆(01-12)", "family": "junctions of semiconductors and insulators", "design": {"substrate": "CaPdF6", "film": "CdZnTe2", "fit": 1}, "method": "One abrupt interface between two stoichiometric slabs in vacuum, at 0 K, with the film strained to the substrate. Indices are on the axes of each space group's standard setting. Each crystal was relaxed beforehand in r²SCAN+rVV10 in VASP. The learned potential PET-MAD ranked its faces and endings, and with D3 chose the arrangement, and but for magnetic metals and some other magnets set the film's thinning and inner displacements and each slab's far face, which DFT holds as they are. r²SCAN+rVV10 in our DFT code (PAW, 480 eV, dipole correction) relaxed up to 6 Å on each side of the interface, and the same atoms of each slab alone, for up to three pairs of endings. The values are those of the pair with the highest work of separation less the cost of its two cuts, which is the potential's less what the bare slabs gain in DFT. Band edges are those of the unstrained bulk crystals in HSE06, plus any spin–orbit shift from r²SCAN in VASP, lined up by the atoms' potentials in each slab's middle, and followed to the interface along any field there.", "check_against_measurements": {"summary": "The valence offsets were compared with published measurements on 103 pairs, whatever face was measured, and the conduction offsets on 40, many of them derived from measured gaps. They were 0.91 and 0.93 eV off (root mean square). Half of the valence offsets were within 0.38 eV, but 19 missed by over 1 eV, and the worst by 3.9 eV. Sorted afterwards, those with a face that is said to be made neutral by a partly filled plane, or with a warning of a field, did no better than predicting no change, and those with a gap of over 6 eV were about 1.2 eV off. The work and the dipole are unchecked. About a fifth of the library was added after this comparison: most of its magnets, ordered alloys and semimetals, every crystal of over 24 atoms, and those with Pr, Nd or a noble gas.", "properties": {"valence offset": {"bar": "missed, with a mean error in a change of 0.92 eV, against a bar of 0.35 and 1.76 for predicting no change", "least_change_taken_as_resolved": "0.95 eV"}, "conduction offset": {"bar": "missed, with a mean error in a change of 0.70 eV, against a bar of 0.35 and 1.42 for predicting no change", "least_change_taken_as_resolved": "0.95 eV"}}}, "known_limit": "Our DFT code often warns that a k-mesh, which is shifted off Γ, lacks the crystal's symmetry. For 107 bulk crystals with that warning, the HSE06 gaps were within 0.1 eV of VASP's. Its effect on the slabs is untested.", "warnings": ["Under this face, CdZnTe₂'s ordered cell has planes with unlike shares of Cd and Zn, where a random alloy's are alike. So its bare levels and the values belong to this ordering and ending, and needn't be the alloy's.", "CdZnTe₂ is a small ordered cell, which stands for a crystal whose mixed atoms are usually disordered. Its gap and band edges may differ from a random one's by a few tenths of an eV.", "Nothing tests how far the two crystals would react in time, or whether this interface could be grown. Other faces, endings or oxygen contents can give very different values."], "caution": "Some of these results are doubtful; see the notes after them.", "substrate": {"formula": "CaPdF6", "space_group": "R-3", "lattice_lengths_A": [5.058, 5.058, 14.7], "face": "(01-12)", "cells_in_the_ending": 1, "outer_planes_before_relaxing": "F, F₂ at 1.0 Å, CaPd at 1.7 Å, F₂ at 2.3 Å", "on_the_relaxed_bare_face": "each element's outermost atom lies at a depth of 0.0 Å for F, 1.6 Å for Pd and 1.7 Å for Ca", "hse06_gap_eV": 4.43, "r2scan_rvv10_gap_without_spin_orbit_coupling_eV": 2.65, "spin_orbit_coupling_included": true, "bare_ionisation_energy_eV": 10.47, "bare_electron_affinity_eV": 6.03}, "film": {"formula": "CdZnTe2", "space_group": "P-4m2", "lattice_lengths_A": [4.431, 4.431, 6.381], "face": "(100)", "cells_in_the_ending": 1, "outer_planes_before_relaxing": "ZnTe, CdTe at 2.2 Å", "on_the_relaxed_bare_face": "each element's outermost atom lies at a depth of 0.0 Å for Te, 0.8 Å for Zn and 2.3 Å for Cd", "note": "The lattice lengths are the unstrained crystal's, and the bare levels the strained film's.", "hse06_gap_eV": 1.53, "r2scan_rvv10_gap_without_spin_orbit_coupling_eV": 1.36, "spin_orbit_coupling_included": true, "bare_ionisation_energy_eV": 5.43, "bare_electron_affinity_eV": 3.9}, "fit": "4 cells of CdZnTe₂(100) on 4 of CaPdF₆(01-12), with [011] along [20-2-1], in 115.4 Å² and 240 atoms; the film is strained by +4.4% and −2.3% in the plane and −0.8% along its normal", "values": {"valence_offset_eV": 3.65, "conduction_offset_eV": 0.75, "work_of_separation_J_per_m2": 0.65, "shortest_distance_across_A": 1.98, "interface_dipole_eV": -1.38, "alignment": "staggered (type II), with the lower conduction edge in CaPdF₆ and the higher valence edge in CdZnTe₂"}, "standard_errors": {}, "definitions": {"valence_offset_eV": "The film's valence edge less the substrate's.", "conduction_offset_eV": "The film's conduction edge less the substrate's.", "work_of_separation_J_per_m2": "The energy to part the interface into two relaxed slabs, with the film still strained.", "shortest_distance_across_A": "The shortest distance between an atom of the substrate and one of the film.", "interface_dipole_eV": "How far joining raises the film's levels against the substrate's, from where a common vacuum level puts them."}, "search": ["the learned potential PET-MAD, with D3's dispersion, relaxed 32 placings of 2 pairs of endings, and has a work of separation of 0.69 J/m² for this one", "CaPdF₆ ends, before relaxing and in one cell of its face, in F, F₂ at 1.0 Å, CaPd at 1.7 Å, F₂ at 2.3 Å", "CdZnTe₂ ends, before relaxing and in one cell of its face, in ZnTe, CdTe at 2.2 Å", "CdZnTe₂'s indices are on its ordered cell's axes, and its (100) is the (110) face of its parent zincblende"], "other_endings": ["in the same DFT with CdZnTe₂ ending in CdTe, ZnTe at 2.2 Å, which ranks 0.15 J/m² behind: valence offset +3.57 eV, conduction offset +0.66 eV, dipole −1.58 eV and work of separation 0.49 J/m², with a bare ionisation energy of 5.32 eV for CdZnTe₂ and Cd–F nearest across (its joined cell's furthest atom, of F, moved 3.11 Å; less sure, for next to no gap in the joined cell, a rearranged joined cell and the start of a reaction or of mixing)"], "bonding": "shortest distance across 1.98 Å (Zn–F, the film's atom first); contacts within 1.17 times their covalent radii and 0.7 Å of both atoms' shortest: Zn–F 3.5 per nm² at 1.98–2.05 Å, Te–F 1.7 per nm² at 2.04–2.11 Å, Te–Pd 0.9 per nm² at 2.59 Å", "structure": {"cell_A": [[5.058, 5.704, 0.0], [-10.116, 11.409, 0.0], [0.0, 0.0, 53.76]], "symbols": "F F F Ca Pd F F F F F F Ca Pd F F F F F F Ca Pd F F F F F F Ca Pd F F F F F F Ca Pd F F F F F F Ca Pd F F F F F F Ca Pd F F F F F F Ca Pd F F F F F F Ca Pd F F F F F F Ca Pd F F F F F F Ca Pd F F F F F F Ca Pd F F F F F F Ca Pd F F F F F F Ca Pd F F F F F F Ca Pd F F F F F F Ca Pd F F F F F F Ca Pd F F F F F F Ca Pd F F F F F F Ca Pd F F F F F F Ca Pd F F F Cd Te Zn Te Cd Te Zn Te Cd Te Zn Te Cd Te Zn Te Cd Te Zn Te Cd Te Zn Te Cd Te Zn Te Cd Te Zn Te Cd Te Zn Te Cd Te Zn Te Cd Te Zn Te Cd Te Zn Te Cd Te Zn Te Cd Te Zn Te Cd Te Zn Te Cd Te Zn Te Cd Te Zn Te Cd Te Zn Te Cd Te Zn Te Cd Te Zn Te", "substrate_atoms": 160, "positions_from_the_learned_potential_A": [[-1.62, 11.38, 6.86], [-4.02, 6.28, 7.88], [-3.2, 9.36, 7.86], [-4.96, 8.15, 8.62], [-2.48, 11.03, 8.5], [-1.78, 6.99, 9.14], [-0.94, 10.07, 9.11], [-3.33, 10.66, 10.21], [-4.17, 7.84, 10.65], [-1.53, 8.47, 11.65], [-0.69, 5.86, 11.7], [-2.53, 10.39, 12.32], [-5.06, 7.53, 12.32], [-4.37, 9.21, 12.93], [-3.51, 6.61, 12.98], [-0.86, 7.22, 14.01], [-1.67, 10.08, 14.4], [-4.07, 10.7, 15.42], [-3.22, 8.1, 15.47], [-5.06, 6.92, 16.08], [-2.53, 9.78, 16.08], [-1.84, 5.75, 16.7], [-0.99, 8.86, 16.74], [-3.38, 9.47, 17.77], [-4.2, 6.62, 18.16], [-1.54, 7.23, 19.19], [-0.69, 10.34, 19.23], [-2.54, 9.15, 19.79], [-5.09, 6.32, 19.85], [-4.37, 7.97, 20.52], [-3.55, 11.1, 20.63], [-0.8, 5.96, 21.54], [-1.24, 8.89, 21.73], [-3.37, 9.58, 22.96], [-2.69, 6.86, 22.9], [-4.5, 5.64, 23.02], [-1.87, 8.48, 23.48], [-1.09, 10.16, 24.03], [-0.31, 7.45, 23.96], [-2.57, 8.0, 25.3], [-6.68, 11.38, 6.86], [-4.02, 11.99, 7.88], [-8.26, 9.36, 7.86], [-4.96, 13.85, 8.62], [-7.54, 11.03, 8.5], [-1.78, 12.7, 9.14], [-6.0, 10.07, 9.11], [-8.38, 10.66, 10.21], [-4.17, 13.55, 10.65], [-6.59, 8.47, 11.65], [-0.69, 11.56, 11.7], [-7.59, 10.39, 12.32], [-5.06, 13.24, 12.32], [-4.37, 14.92, 12.93], [-3.51, 12.32, 12.98], [-5.91, 7.22, 14.01], [-6.73, 10.08, 14.4], [-9.13, 10.7, 15.42], [-3.22, 13.8, 15.47], [-5.06, 12.63, 16.08], [-7.59, 9.78, 16.08], [-1.84, 11.45, 16.7], [-6.04, 8.86, 16.74], [-3.38, 15.17, 17.77], [-4.2, 12.33, 18.16], [-1.54, 12.94, 19.19], [-5.75, 10.34, 19.23], [-7.57, 9.15, 19.78], [-5.07, 12.02, 19.83], [-4.33, 13.65, 20.56], [-8.58, 11.07, 20.65], [-1.0, 11.76, 21.5], [-6.89, 8.95, 21.98], [-8.1, 10.09, 24.13], [-2.57, 12.94, 24.06], [-4.07, 11.77, 22.86], [-6.6, 8.88, 23.92], [-5.55, 10.52, 24.0], [-5.1, 7.66, 23.84], [-6.43, 8.82, 25.97], [3.43, 5.68, 6.86], [-9.08, 11.99, 7.88], [1.86, 3.66, 7.86], [0.09, 2.44, 8.62], [2.58, 5.33, 8.5], [-6.84, 12.7, 9.14], [-6.0, 15.77, 9.11], [1.73, 4.96, 10.21], [0.89, 2.14, 10.65], [-6.59, 14.17, 11.65], [-5.75, 11.56, 11.7], [2.53, 4.68, 12.32], [-0.0, 1.83, 12.32], [0.69, 3.51, 12.93], [-8.57, 12.32, 12.98], [-5.91, 12.93, 14.01], [3.38, 4.38, 14.4], [0.99, 4.99, 15.42], [1.84, 2.39, 15.47], [0.0, 1.22, 16.08], [2.53, 4.07, 16.08], [-6.9, 11.45, 16.7], [-6.04, 14.56, 16.74], [1.67, 3.76, 17.77], [-9.26, 12.33, 18.16], [-6.6, 12.94, 19.19], [-5.75, 16.04, 19.23], [2.53, 3.48, 19.77], [0.01, 0.6, 19.85], [0.82, 2.19, 20.63], [1.51, 5.35, 20.65], [-5.94, 11.76, 21.54], [2.89, 3.62, 22.17], [2.02, 4.28, 24.55], [-7.33, 13.05, 23.89], [-8.96, 11.83, 22.89], [-6.49, 14.8, 23.95], [4.51, 5.1, 24.06], [-4.91, 13.89, 23.33], [-5.81, 14.69, 25.85], [-1.62, 5.68, 6.86], [1.04, 6.28, 7.88], [-3.2, 3.66, 7.86], [0.09, 8.15, 8.62], [-2.48, 5.33, 8.5], [3.28, 6.99, 9.14], [-0.94, 4.36, 9.11], [-3.33, 4.96, 10.21], [0.89, 7.84, 10.65], [-1.53, 2.76, 11.65], [4.37, 5.86, 11.7], [-2.53, 4.68, 12.32], [0.0, 7.53, 12.32], [0.69, 9.21, 12.93], [1.54, 6.61, 12.98], [-0.86, 1.52, 14.01], [-1.67, 4.38, 14.4], [-4.07, 4.99, 15.42], [1.84, 8.1, 15.47], [0.0, 6.92, 16.08], [-2.53, 4.07, 16.08], [3.22, 5.75, 16.7], [-0.99, 3.15, 16.74], [1.67, 9.47, 17.77], [0.86, 6.62, 18.16], [3.51, 7.23, 19.19], [-0.69, 4.64, 19.23], [-2.54, 3.48, 19.76], [0.01, 6.31, 19.84], [0.82, 7.91, 20.53], [-3.64, 5.32, 20.72], [4.29, 6.01, 21.58], [-1.64, 3.27, 21.86], [1.61, 9.55, 23.81], [2.49, 6.99, 23.48], [0.87, 5.63, 23.01], [-1.73, 2.99, 23.75], [-0.9, 4.68, 24.07], [0.03, 2.2, 23.72], [-1.85, 2.72, 25.71], [2.25, 6.02, 46.18], [-2.05, 2.87, 46.9], [-0.79, 3.17, 44.62], [0.03, 5.69, 44.58], [1.8, 5.95, 42.38], [-2.22, 2.85, 42.38], [-0.75, 3.15, 40.19], [0.05, 5.67, 40.19], [1.8, 5.95, 37.99], [-2.22, 2.85, 37.99], [-0.75, 3.15, 35.79], [0.05, 5.67, 35.79], [1.8, 5.95, 33.6], [-2.22, 2.85, 33.59], [-0.71, 3.16, 31.41], [0.05, 5.69, 31.42], [1.69, 5.98, 29.11], [-2.16, 2.82, 29.27], [-0.61, 3.22, 27.14], [0.19, 5.7, 26.83], [-6.6, 13.15, 46.18], [-5.85, 15.71, 46.9], [-4.58, 16.0, 44.62], [-8.83, 12.82, 44.58], [-7.05, 13.08, 42.38], [-6.01, 15.68, 42.38], [-4.54, 15.98, 40.19], [-8.8, 12.8, 40.19], [-7.05, 13.08, 37.99], [-6.01, 15.68, 37.99], [-4.54, 15.98, 35.79], [-8.8, 12.8, 35.79], [-7.05, 13.08, 33.6], [-6.01, 15.68, 33.59], [-4.62, 16.0, 31.34], [-8.8, 12.78, 31.39], [-7.31, 12.97, 28.95], [-6.19, 15.57, 29.25], [-4.99, 16.09, 26.94], [-8.92, 12.68, 26.74], [-5.33, 8.87, 46.18], [-4.58, 11.43, 46.9], [-3.32, 11.73, 44.62], [-7.56, 8.54, 44.58], [-5.79, 8.8, 42.38], [-4.74, 11.4, 42.38], [-3.28, 11.7, 40.19], [-7.54, 8.52, 40.19], [-5.79, 8.8, 37.99], [-4.74, 11.4, 37.99], [-3.28, 11.7, 35.79], [-7.54, 8.52, 35.79], [-5.79, 8.8, 33.6], [-4.74, 11.4, 33.59], [-3.27, 11.71, 31.42], [-7.57, 8.54, 31.41], [-5.59, 8.73, 29.35], [-4.79, 11.43, 29.24], [-2.69, 11.58, 27.68], [-2.71, 14.19, 27.52], [-4.07, 4.6, 46.18], [-3.32, 7.15, 46.9], [-2.05, 7.45, 44.62], [-1.24, 9.97, 44.58], [0.54, 10.23, 42.38], [-3.48, 7.12, 42.38], [-2.01, 7.42, 40.19], [-1.21, 9.95, 40.19], [0.54, 10.23, 37.99], [-3.48, 7.12, 37.99], [-2.01, 7.42, 35.79], [-1.21, 9.95, 35.79], [0.54, 10.23, 33.6], [-3.48, 7.12, 33.59], [-1.98, 7.47, 31.38], [-1.2, 10.01, 31.43], [0.71, 10.3, 29.32], [-3.29, 7.2, 29.11], [-1.56, 7.65, 26.97], [-0.75, 10.16, 26.99]], "relaxed_positions_A": [[-1.62, 11.38, 6.86], [-4.02, 6.28, 7.88], [-3.2, 9.36, 7.86], [-4.96, 8.15, 8.62], [-2.48, 11.03, 8.5], [-1.78, 6.99, 9.14], [-0.94, 10.07, 9.11], [-3.33, 10.66, 10.21], [-4.17, 7.84, 10.65], [-1.53, 8.47, 11.65], [-0.69, 5.86, 11.7], [-2.53, 10.39, 12.32], [-5.06, 7.53, 12.32], [-4.37, 9.21, 12.93], [-3.51, 6.61, 12.98], [-0.86, 7.22, 14.01], [-1.67, 10.08, 14.4], [-4.07, 10.7, 15.42], [-3.22, 8.1, 15.47], [-5.06, 6.92, 16.08], [-2.53, 9.78, 16.08], [-1.84, 5.75, 16.7], [-0.99, 8.86, 16.74], [-3.38, 9.47, 17.77], [-4.2, 6.62, 18.16], [-1.54, 7.23, 19.19], [-0.69, 10.34, 19.23], [-2.55, 9.16, 19.83], [-5.07, 6.3, 19.86], [-4.34, 7.95, 20.5], [-3.57, 11.06, 20.71], [-0.73, 5.92, 21.54], [-1.39, 8.72, 21.71], [-3.6, 9.32, 22.98], [-2.78, 6.67, 22.94], [-4.66, 5.6, 23.22], [-2.01, 8.32, 23.47], [-1.31, 10.04, 23.96], [-0.41, 7.39, 23.93], [-2.62, 7.95, 25.29], [-6.68, 11.38, 6.86], [-4.02, 11.99, 7.88], [-8.26, 9.36, 7.86], [-4.96, 13.85, 8.62], [-7.54, 11.03, 8.5], [-1.78, 12.7, 9.14], [-6.0, 10.07, 9.11], [-8.38, 10.66, 10.21], [-4.17, 13.55, 10.65], [-6.59, 8.47, 11.65], [-0.69, 11.56, 11.7], [-7.59, 10.39, 12.32], [-5.06, 13.24, 12.32], [-4.37, 14.92, 12.93], [-3.51, 12.32, 12.98], [-5.91, 7.22, 14.01], [-6.73, 10.08, 14.4], [-9.13, 10.7, 15.42], [-3.22, 13.8, 15.47], [-5.06, 12.63, 16.08], [-7.59, 9.78, 16.08], [-1.84, 11.45, 16.7], [-6.04, 8.86, 16.74], [-3.38, 15.17, 17.77], [-4.2, 12.33, 18.16], [-1.54, 12.94, 19.19], [-5.75, 10.34, 19.23], [-7.53, 9.14, 19.95], [-5.07, 12.02, 19.85], [-4.37, 13.68, 20.54], [-8.62, 11.02, 20.75], [-0.95, 11.7, 21.51], [-6.67, 8.86, 21.98], [-8.36, 9.72, 23.89], [-2.6, 12.59, 23.8], [-4.39, 11.43, 23.07], [-6.8, 8.6, 24.06], [-5.83, 10.25, 24.36], [-5.23, 7.5, 24.27], [-5.24, 8.33, 27.07], [3.43, 5.68, 6.86], [-9.08, 11.99, 7.88], [1.86, 3.66, 7.86], [0.09, 2.44, 8.62], [2.58, 5.33, 8.5], [-6.84, 12.7, 9.14], [-6.0, 15.77, 9.11], [1.73, 4.96, 10.21], [0.89, 2.14, 10.65], [-6.59, 14.17, 11.65], [-5.75, 11.56, 11.7], [2.53, 4.68, 12.32], [0.0, 1.83, 12.32], [0.69, 3.51, 12.93], [-8.57, 12.32, 12.98], [-5.91, 12.93, 14.01], [3.38, 4.38, 14.4], [0.99, 4.99, 15.42], [1.84, 2.39, 15.47], [0.0, 1.22, 16.08], [2.53, 4.07, 16.08], [-6.9, 11.45, 16.7], [-6.04, 14.56, 16.74], [1.67, 3.76, 17.77], [-9.26, 12.33, 18.16], [-6.6, 12.94, 19.19], [-5.75, 16.04, 19.23], [2.55, 3.45, 19.89], [-0.0, 0.6, 19.87], [0.73, 2.23, 20.55], [1.55, 5.44, 20.52], [-5.98, 11.74, 21.51], [2.48, 3.79, 22.03], [1.82, 3.99, 24.63], [-7.6, 12.76, 23.57], [-9.32, 11.53, 23.08], [-6.69, 14.37, 24.25], [4.42, 4.72, 24.81], [-5.07, 13.35, 23.9], [-4.25, 14.49, 26.38], [-1.62, 5.68, 6.86], [1.04, 6.28, 7.88], [-3.2, 3.66, 7.86], [0.09, 8.15, 8.62], [-2.48, 5.33, 8.5], [3.28, 6.99, 9.14], [-0.94, 4.36, 9.11], [-3.33, 4.96, 10.21], [0.89, 7.84, 10.65], [-1.53, 2.76, 11.65], [4.37, 5.86, 11.7], [-2.53, 4.68, 12.32], [0.0, 7.53, 12.32], [0.69, 9.21, 12.93], [1.54, 6.61, 12.98], [-0.86, 1.52, 14.01], [-1.67, 4.38, 14.4], [-4.07, 4.99, 15.42], [1.84, 8.1, 15.47], [0.0, 6.92, 16.08], [-2.53, 4.07, 16.08], [3.22, 5.75, 16.7], [-0.99, 3.15, 16.74], [1.67, 9.47, 17.77], [0.86, 6.62, 18.16], [3.51, 7.23, 19.19], [-0.69, 4.64, 19.23], [-2.51, 3.47, 19.82], [0.0, 6.32, 19.83], [0.76, 7.96, 20.45], [-3.61, 5.28, 20.69], [4.2, 5.99, 21.56], [-1.73, 3.1, 21.88], [1.53, 9.48, 23.79], [2.4, 6.87, 23.59], [1.02, 5.24, 22.95], [-1.83, 2.89, 23.78], [-0.95, 4.57, 23.99], [-0.12, 2.04, 23.8], [-1.86, 2.74, 25.72], [2.56, 6.16, 45.96], [-1.75, 3.01, 46.67], [-0.48, 3.31, 44.4], [0.33, 5.83, 44.35], [2.1, 6.09, 42.16], [-1.91, 2.98, 42.16], [-0.44, 3.28, 39.96], [0.35, 5.81, 39.96], [2.1, 6.09, 37.77], [-1.91, 2.98, 37.76], [-0.44, 3.28, 35.57], [0.35, 5.81, 35.57], [2.1, 6.09, 33.37], [-1.91, 2.98, 33.37], [-0.44, 3.27, 31.19], [0.38, 5.79, 31.21], [1.88, 6.14, 28.84], [-1.93, 2.94, 29.07], [-0.37, 3.41, 26.94], [0.37, 5.88, 26.56], [-6.29, 13.29, 45.96], [-5.54, 15.85, 46.67], [-4.28, 16.14, 44.4], [-8.52, 12.96, 44.35], [-6.75, 13.22, 42.16], [-5.71, 15.82, 42.16], [-4.24, 16.12, 39.96], [-8.5, 12.94, 39.96], [-6.75, 13.22, 37.77], [-5.71, 15.82, 37.76], [-4.24, 16.12, 35.57], [-8.5, 12.94, 35.57], [-6.75, 13.22, 33.37], [-5.71, 15.82, 33.37], [-4.34, 16.15, 31.09], [-8.51, 12.92, 31.17], [-6.99, 13.17, 28.78], [-5.98, 15.8, 29.0], [-4.96, 16.36, 26.63], [-8.68, 12.88, 26.61], [-5.03, 9.01, 45.96], [-4.28, 11.57, 46.67], [-3.01, 11.86, 44.4], [-7.26, 8.68, 44.35], [-5.48, 8.94, 42.16], [-4.44, 11.54, 42.16], [-2.97, 11.84, 39.96], [-7.23, 8.66, 39.96], [-5.48, 8.94, 37.77], [-4.44, 11.54, 37.76], [-2.97, 11.84, 35.57], [-7.23, 8.66, 35.57], [-5.48, 8.94, 33.37], [-4.44, 11.54, 33.37], [-2.98, 11.89, 31.18], [-7.23, 8.71, 31.06], [-5.0, 8.94, 29.34], [-4.48, 11.64, 28.96], [-2.46, 11.73, 27.33], [-2.16, 14.29, 26.61], [-3.76, 4.73, 45.96], [-3.01, 7.29, 46.67], [-1.75, 7.59, 44.4], [-0.93, 10.11, 44.35], [0.84, 10.37, 42.16], [-3.18, 7.26, 42.16], [-1.71, 7.56, 39.96], [-0.91, 10.08, 39.96], [0.84, 10.37, 37.77], [-3.18, 7.26, 37.76], [-1.71, 7.56, 35.57], [-0.91, 10.08, 35.57], [0.84, 10.37, 33.37], [-3.18, 7.26, 33.37], [-1.6, 7.58, 31.27], [-0.92, 10.15, 31.22], [0.92, 10.4, 29.11], [-2.9, 7.22, 29.05], [-1.38, 7.77, 26.89], [-0.5, 10.24, 26.76]], "largest_force_eV_per_A": 0.056}, "notes_on_the_results": {"warnings": ["The joined cell has next to no gap in r²SCAN, so the offsets depend on how the states there are filled.", "The joined cell has rearranged, moving an atom of F in CaPdF₆ by 4.4 Å, and another search could end elsewhere.", "The crystals have begun to react or mix, and the values include that. These atoms have lost at least half of their shortest bonds to their own crystal, and are bonded to the other: 1 F of CaPdF₆ (from Pd to Te), 1 F of CaPdF₆ (from Pd to Zn) and 1 Te of CdZnTe₂ (from Cd to F)."]}, "run_times": ["structure search with the learned potential PET-MAD and D3 (240 atoms): 1,016 s on 16 vCPUs (AMD EPYC).", "r²SCAN+rVV10 potentials and edges of a bulk crystal in our DFT code, 2 runs (4 to 8 atoms): 5 to 11 s each on 16 vCPUs (AMD EPYC, Intel Xeon).", "HSE06 band edges of a bulk crystal in our DFT code, 2 runs (4 to 8 atoms): 8 to 24 s each on 16 vCPUs (AMD EPYC).", "r²SCAN+rVV10 relaxation of a slab in our DFT code, 5 runs (80 to 240 atoms): 48 to 3,790 s each on 16 vCPUs (AMD EPYC, Intel Xeon).", "r²SCAN+rVV10 single point of a slab in our DFT code, 2 runs (240 atoms): 667 to 721 s each on 60 vCPUs (Intel Xeon).", "r²SCAN+rVV10 single point of a slab in our DFT code, 3 runs (80 to 160 atoms): 93 to 125 s each on 16 vCPUs (AMD EPYC)."]}